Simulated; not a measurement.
{"property": "how strain changes a point defect's energies", "host": "silicon", "formula": "Si", "defect": "Sb on a site of Si paired with an interstitial N", "symbol": "Sb_Si–N_i", "method": "Plane-wave PAW DFT in our DFT code, in a supercell of 256 sites with one k-point away from Γ, Gaussian smearing of 0.01 eV and no symmetry, at 0 K and without vibrations, dispersion or spin–orbit coupling. Each charge starts from its own lowest site, structure and spin, which a search of many sites, rebonded shapes and random moves had found in r²SCAN and HSE06, without strain and with an older build. HSE06 relaxed the atoms to 0.005 eV/Å without strain, and to 0.01 at each strain of the series. DD-r²SCAN and r²SCAN each moved the atoms again, without strain. Each method has its own lattice and elastic constants, and its cutoff's middle is 510 eV in HSE06, 570 eV in DD-r²SCAN and 570 eV in r²SCAN. DD-r²SCAN is a dielectric-dependent global hybrid on r²SCAN, whose 8.5% of exact exchange is the inverse of r²SCAN's optical permittivity. G₀W₀ gives only the slope of the host's gap, on r²SCAN's orbitals and lattice and among 6×6×6 k-points, and warned that its gap or screening isn't converged. Each relaxed cell was searched for lower electronic states, with an open shell's net spin held. A strained one starts from the unstrained structure and magnetic order, so another form may come lower under strain. Dipoles come from the stress less the perfect supercell's, averaged over the defect's own symmetry. Charged formation energies have Kumagai and Oba's correction, with r²SCAN's static permittivity and its slope in the strain. Their dipoles take the band edge's own slope, in place of the program's estimated offset.", "known_error": "Against measurements, and as a share of their mean size, HSE06 missed the volumes of 12 dopants in Si, Ge, GaAs and diamond by 20% on average, the pressure shifts of 16 levels in Si, Ge, GaAs and InP by 19%, and the traceless dipoles of 6 defects in Si and diamond by 26%, with every clear sign right. Most of those levels' shifts are largely the band's own. No other host was checked, and so no oxide or nitride.", "definitions": "Strain and stress are positive in tension. The conventional cell's a lies along x and its b in the plane of x and y, and tensors are listed as xx, yy, zz, yz, xz and xy. The elastic dipole is minus the formation energy's slope in the strain, with the atoms' chemical potentials fixed. The relaxation volume is that energy's slope in the pressure, where 1 Å³ is 6.24 meV/GPa. It's the crystal's change of volume at a fixed number of sites. An atom's listed neighbours are only its nearest, and may leave out bonds that are over about a tenth longer. A charged defect's values depend on where its electrons go, and have the Fermi level tied to the valence band's top unless they name the conduction band. Where a strain splits either edge, dipoles and slopes take its mean, while the series takes the highest valence state and the lowest conduction one. Under biaxial strain the crystal is a film on the named plane with a free face, and under uniaxial stress a bar along the named direction with free sides, both by linear elasticity. Slopes are for the printed orientation under each equivalent plane or direction. The series takes at each sign the one that lowers the energy most, as if the defect could turn. Each charge is oriented and turned by itself, so the difference of two charges' printed slopes needn't be a level's.", "notes": [], "host_crystal": {"space_group": "Fd-3m", "a_b_c_Å": {"HSE06": [5.439, 5.439, 5.439], "DD-r²SCAN": [5.438, 5.438, 5.438], "r²SCAN": [5.444, 5.444, 5.444]}, "volume_per_atom_Å3": {"HSE06": 20.11, "DD-r²SCAN": 20.1, "r²SCAN": 20.17}, "bulk_modulus_GPa": {"HSE06": 98, "DD-r²SCAN": 99, "r²SCAN": 97}, "elastic_constants_in_HSE06_GPa": {"C11": 169, "C12": 63, "C44": 81}, "band_gap_eV": {"HSE06": 1.14, "DD-r²SCAN": 1.13, "r²SCAN": 0.77}, "gap_under_pressure_meV_per_GPa": {"HSE06": -17.8, "DD-r²SCAN": -17.0, "r²SCAN": -17.7, "G₀W₀": -15.4}, "dipole_to_add_per_unit_charge_for_the_conduction_band_in_HSE06_eV": [-1.7, -1.7, -1.7, 0.0, 0.0, 0.0]}, "states": [{"charge": 2, "net_spin_μB": 0, "structure_in_HSE06": {"point_group_within_0.04_Å": "m", "in_words": "One N lies between the sites, with 3 Si at 1.69 to 1.79 Å. One Sb has 4 Si at 2.57 to 2.69 Å, and lies 0.27 Å from a site of Si, which in the perfect crystal has 4 neighbours at a mean 2.35 Å. One Si has 1 N at 1.69 Å and 2 Si at 2.29 Å, and lies 0.62 Å from a site of Si, which in the perfect crystal has 4 neighbours at a mean 2.35 Å. The host's other largest moves are Si by 0.57 Å and Si by 0.31 Å.", "nearest_atoms_Å": ["Sb 0.13 1.71 1.71", "Si 0.78 -0.83 -0.83", "N -0.91 -0.87 -0.87", "Si -1.61 0.26 0.26", "Si -1.47 -2.08 -2.08", "Si 1.72 0.65 -2.31", "Si 1.72 -2.31 0.65", "Si 1.63 3.33 0.40", "Si 1.63 0.40 3.33", "Si -1.30 3.27 3.27"]}, "Bader_charges_and_volumes_in_HSE06": "N -2.43 e and 17.4 Å³; Sb -0.39 e and 31.5 Å³; Si +0.33 e and 19.2 Å³", "elastic_dipole_eV": {"HSE06": [20.8, 6.7, 6.7, -6.6, 0.9, 0.9], "DD-r²SCAN": [21.2, 6.8, 6.8, -6.6, 0.9, 0.9], "r²SCAN": [21.0, 6.8, 6.8, -6.5, 1.0, 1.0]}, "relaxation_volume_Å3": {"HSE06": 18.6, "DD-r²SCAN": 18.7, "r²SCAN": 19.1}, "relaxation_volume_with_the_Fermi_level_at_the_conduction_band_Å3": {"HSE06": 12.9, "DD-r²SCAN": 13.3, "r²SCAN": 13.4}, "slopes_of_the_formation_energy": {"meV_per_%_of_biaxial_strain": {"(0 0 1), (0 1 0)": {"HSE06": -225, "DD-r²SCAN": -230, "r²SCAN": -228}, "(1 0 0)": {"HSE06": 21, "DD-r²SCAN": 20, "r²SCAN": 17}}, "meV_per_%_of_strain_under_uniaxial_stress": {"[1 1 0], [1 0 1]": {"HSE06": -114, "DD-r²SCAN": -117, "r²SCAN": -118}, "[1 -1 0], [1 0 -1]": {"HSE06": -96, "DD-r²SCAN": -98, "r²SCAN": -96}, "[0 1 1]": {"HSE06": 80, "DD-r²SCAN": 79, "r²SCAN": 78}, "[0 1 -1]": {"HSE06": -60, "DD-r²SCAN": -61, "r²SCAN": -62}}}}, {"charge": 1, "net_spin_μB": 1, "structure_in_HSE06": {"point_group_within_0.04_Å": "m", "in_words": "One N lies between the sites, with 3 Si at 1.73 to 1.77 Å. One Sb has 4 Si at 2.57 to 2.67 Å, and lies 0.32 Å from a site of Si, which in the perfect crystal has 4 neighbours at a mean 2.35 Å. One Si has 1 N at 1.73 Å and 2 Si at 2.29 Å, and lies 0.70 Å from a site of Si, which in the perfect crystal has 4 neighbours at a mean 2.35 Å. The host's other largest moves are Si by 0.59 Å. The largest moments, in μB, are 0.35 on Si.", "nearest_atoms_Å": ["Sb 0.11 1.61 1.61", "Si 0.79 -0.68 -0.68", "N -0.90 -0.94 -0.94", "Si -1.63 0.18 0.18", "Si -1.43 -2.13 -2.13", "Si 1.73 0.56 -2.35", "Si 1.73 -2.35 0.56", "Si 1.63 3.25 0.33", "Si 1.63 0.33 3.25", "Si -1.28 3.21 3.21"]}, "elastic_dipole_eV": {"HSE06": [19.8, 5.7, 5.7, -5.6, 0.5, 0.5], "DD-r²SCAN": [20.2, 6.0, 6.0, -5.3, 0.7, 0.7], "r²SCAN": [19.9, 6.0, 6.0, -5.2, 0.7, 0.7]}, "relaxation_volume_Å3": {"HSE06": 17.0, "DD-r²SCAN": 17.3, "r²SCAN": 17.6}, "relaxation_volume_with_the_Fermi_level_at_the_conduction_band_Å3": {"HSE06": 14.2, "DD-r²SCAN": 14.6, "r²SCAN": 14.7}, "slopes_of_the_formation_energy": {"meV_per_%_of_biaxial_strain": {"(0 0 1), (0 1 0)": {"HSE06": -213, "DD-r²SCAN": -217, "r²SCAN": -215}, "(1 0 0)": {"HSE06": 33, "DD-r²SCAN": 29, "r²SCAN": 26}}, "meV_per_%_of_strain_under_uniaxial_stress": {"[1 1 0], [1 0 1]": {"HSE06": -105, "DD-r²SCAN": -109, "r²SCAN": -108}, "[1 -1 0], [1 0 -1]": {"HSE06": -94, "DD-r²SCAN": -95, "r²SCAN": -93}, "[0 1 1]": {"HSE06": 75, "DD-r²SCAN": 70, "r²SCAN": 68}, "[0 1 -1]": {"HSE06": -44, "DD-r²SCAN": -43, "r²SCAN": -43}}}}, {"charge": 0, "net_spin_μB": 0, "structure_in_HSE06": {"point_group_within_0.04_Å": "m", "in_words": "One Sb has 3 Si at 2.53 to 2.57 Å and 1 Si at 2.79 Å, and lies 0.20 Å from a site of Si, which in the perfect crystal has 4 neighbours at a mean 2.35 Å. One N lies between the sites, with 3 Si at 1.71 to 1.78 Å. The host's other largest moves are Si by 0.59 Å, Si by 0.54 Å and Si by 0.32 Å.", "nearest_atoms_Å": ["N 1.48 -1.48 -0.47", "Sb -1.48 1.48 0.47", "Si 2.63 -2.63 -1.00", "Si 1.01 -1.01 1.13", "Si 0.25 -0.25 -0.85", "Si -3.04 3.04 -0.77", "Si -0.09 2.93 2.08", "Si -2.93 0.09 2.08"]}, "elastic_dipole_eV": {"HSE06": [10.0, 10.0, 14.6, 3.8, -3.8, -2.5], "DD-r²SCAN": [10.1, 10.1, 15.0, 3.7, -3.7, -2.5], "r²SCAN": [9.9, 9.9, 14.8, 3.6, -3.6, -2.4]}, "relaxation_volume_Å3": {"HSE06": 18.8, "DD-r²SCAN": 18.9, "r²SCAN": 19.0}, "slopes_of_the_formation_energy": {"meV_per_%_of_biaxial_strain": {"(0 0 1)": {"HSE06": -91, "DD-r²SCAN": -91, "r²SCAN": -89}, "(0 1 0), (1 0 0)": {"HSE06": -172, "DD-r²SCAN": -176, "r²SCAN": -174}}, "meV_per_%_of_strain_under_uniaxial_stress": {"[1 1 0]": {"HSE06": -16, "DD-r²SCAN": -17, "r²SCAN": -16}, "[1 -1 0]": {"HSE06": -69, "DD-r²SCAN": -69, "r²SCAN": -67}, "[1 0 -1], [0 1 1]": {"HSE06": -120, "DD-r²SCAN": -122, "r²SCAN": -120}, "[1 0 1], [0 1 -1]": {"HSE06": -40, "DD-r²SCAN": -43, "r²SCAN": -43}}}}], "levels": [{"transition": "(+2/+1)", "notes": ["In r²SCAN it lies outside the gap."], "above_the_valence_band_eV": {"HSE06": 0.17, "DD-r²SCAN": 0.08, "r²SCAN": -0.08}, "growth_of_its_distance_from_the_valence_band_meV_per_GPa": {"HSE06": -10, "DD-r²SCAN": -9, "r²SCAN": -10}, "growth_of_its_distance_from_the_conduction_band_meV_per_GPa": {"HSE06": -8, "DD-r²SCAN": -8, "r²SCAN": -8}}, {"transition": "(+1/0)", "above_the_valence_band_eV": {"HSE06": 0.42, "DD-r²SCAN": 0.39, "r²SCAN": 0.19}, "growth_of_its_distance_from_the_valence_band_meV_per_GPa": {"HSE06": 11, "DD-r²SCAN": 10, "r²SCAN": 9}, "growth_of_its_distance_from_the_conduction_band_meV_per_GPa": {"HSE06": -29, "DD-r²SCAN": -27, "r²SCAN": -27}}], "agreement_of_the_methods": "Each of the defect's volumes and slopes has 3 methods. Of the 27 that aren't close to zero, they agree on every sign, and their range is a median 3% of the largest size. They agree on the order of the charges' volumes. With r²SCAN in VASP at 600 eV, on the same lattice, elastic constants and k-points, the relaxation volume of the charge 0 is 19.3 Å³ against 19.0, which differs by 1% of the host's volume per atom. Its dipole's components change by up to 0.2 eV and its principal values by 0.2, of at most 18.8.", "series_in_HSE06": {"hydrostatic_pressure": {"volume_change_%": [-1.5, 0.0, 1.5], "pressure_GPa": [1.52, 0.0, -1.42], "band_gap_eV": [1.109, 1.136, 1.162], "charge_+2": {"change_in_formation_energy_meV": [174, 0, -168], "the_same_at_the_conduction_band_meV": [119, 0, -116], "mean_distance_from_N_to_its_3_nearest_Si_Å": [1.739, 1.744, 1.748], "mean_distance_from_Sb_to_its_4_nearest_Si_Å": [2.602, 2.616, 2.631]}, "charge_+1": {"change_in_formation_energy_meV": [158, 0, -154], "the_same_at_the_conduction_band_meV": [131, 0, -128], "mean_distance_from_N_to_its_3_nearest_Si_Å": [1.741, 1.745, 1.749], "mean_distance_from_Sb_to_its_4_nearest_Si_Å": [2.603, 2.617, 2.63]}, "charge_0": {"change_in_formation_energy_meV": [174, 0, -171], "mean_distance_from_Sb_to_its_4_nearest_Si_Å": [2.601, 2.616, 2.631], "mean_distance_from_N_to_its_3_nearest_Si_Å": [1.738, 1.742, 1.745]}, "(+2/+1)_above_the_valence_band_eV": [0.153, 0.168, 0.181], "(+1/0)_above_the_valence_band_eV": [0.433, 0.417, 0.4]}, "biaxial_strain_on_(0 0 1)_unless_another_is_named": {"strain_%": [-2.0, -1.0, 0.0, 1.0, 2.0], "stress_GPa": [-3.92, -1.9, 0.0, 1.8, 3.49], "volume_change_per_unit_strain": 1.26, "band_gap_eV": [0.89, 1.015, 1.136, 0.965, 0.8], "rise_of_the_valence_top_beyond_its_mean_slope_meV": [97, 46, 0, 86, 169], "what_spin–orbit_coupling_would_add_to_that_rise_meV": [0, 0, 0, -14, -15], "charge_+2": {"plane": ["(1 0 0)", "(1 0 0)", null, "(0 0 1)", "(0 0 1)"], "change_in_formation_energy_meV": [132, 66, 0, -58, -126], "the_same_at_the_conduction_band_meV": [-360, -176, 0, -400, -799], "mean_distance_from_N_to_its_3_nearest_Si_Å": [1.735, 1.74, 1.744, 1.748, 1.752], "mean_distance_from_Sb_to_its_4_nearest_Si_Å": [2.593, 2.604, 2.616, 2.628, 2.639]}, "charge_+1": {"plane": ["(1 0 0)", "(1 0 0)", null, "(0 0 1)", "(0 0 1)"], "change_in_formation_energy_meV": [1, 5, 0, -129, -263], "the_same_at_the_conduction_band_meV": [-245, -116, 0, -300, -599], "mean_distance_from_N_to_its_3_nearest_Si_Å": [1.739, 1.743, 1.745, 1.749, 1.753], "mean_distance_from_Sb_to_its_4_nearest_Si_Å": [2.595, 2.605, 2.617, 2.628, 2.64]}, "charge_0": {"plane": ["(0 0 1)", "(0 0 1)", null, "(0 1 0)", "(0 1 0)"], "change_in_formation_energy_meV": [175, 90, 0, -174, -351], "mean_distance_from_Sb_to_its_4_nearest_Si_Å": [2.588, 2.602, 2.616, 2.628, 2.641], "mean_distance_from_N_to_its_3_nearest_Si_Å": [1.735, 1.738, 1.742, 1.744, 1.746]}, "(+2/+1)_above_the_valence_band_eV": [0.037, 0.107, 0.168, 0.096, 0.031], "(+1/0)_above_the_valence_band_eV": [0.591, 0.501, 0.417, 0.372, 0.329]}, "uniaxial_stress_along_[1 1 0]_unless_another_is_named": {"strain_%": [-1.0, 0.0, 1.0], "stress_GPa": [-1.76, 0.0, 1.7], "volume_change_per_unit_strain": 0.59, "band_gap_eV": [1.027, 1.136, 1.048], "rise_of_the_valence_top_beyond_its_mean_slope_meV": [74, 0, 40], "what_spin–orbit_coupling_would_add_to_that_rise_meV": [-13, 0, -5], "charge_+2": {"direction": ["[0 1 1]", null, "[1 1 0]"], "change_in_formation_energy_meV": [63, 0, -39], "the_same_at_the_conduction_band_meV": [-155, 0, -215], "mean_distance_from_N_to_its_3_nearest_Si_Å": [1.74, 1.744, 1.746], "mean_distance_from_Sb_to_its_4_nearest_Si_Å": [2.61, 2.616, 2.627]}, "charge_+1": {"direction": ["[0 1 1]", null, "[1 1 0]"], "change_in_formation_energy_meV": [-8, 0, -67], "the_same_at_the_conduction_band_meV": [-117, 0, -155], "mean_distance_from_N_to_its_3_nearest_Si_Å": [1.743, 1.745, 1.747], "mean_distance_from_Sb_to_its_4_nearest_Si_Å": [2.61, 2.617, 2.624]}, "charge_0": {"direction": ["[1 1 0]", null, "[1 0 -1]"], "change_in_formation_energy_meV": [15, 0, -123], "mean_distance_from_Sb_to_its_4_nearest_Si_Å": [2.612, 2.616, 2.625], "mean_distance_from_N_to_its_3_nearest_Si_Å": [1.741, 1.742, 1.743]}, "(+2/+1)_above_the_valence_band_eV": [0.097, 0.168, 0.14], "(+1/0)_above_the_valence_band_eV": [0.44, 0.417, 0.361]}}, "run_times": ["HSE06 relaxation and search for lower states of the perfect supercell, in our DFT code (256 atoms): 48 s on one H200.", "HSE06 relaxation and search for lower states, in our DFT code, 3 runs (257 atoms): 57 to 63 s each on one H100.", "HSE06 relaxations and searches for lower states under strain of the perfect supercell, in our DFT code, 7 runs (256 atoms): 78 to 147 s each on one H200.", "HSE06 relaxations and searches for lower states under strain, in our DFT code, 3 runs (257 atoms): 370 to 435 s each on one H100.", "DD-r²SCAN relaxation and search for lower states of the perfect supercell, in our DFT code (256 atoms): 62 s on one H200.", "DD-r²SCAN relaxation and search for lower states, in our DFT code, 3 runs (257 atoms): 70 to 95 s each on one H100.", "r²SCAN relaxation and search for lower states of the perfect supercell, in our DFT code (256 atoms): 229 s on 16 vCPUs (AMD EPYC).", "r²SCAN relaxation and search for lower states, in our DFT code, 3 runs (257 atoms): 212 to 1,098 s each on 16 vCPUs (AMD EPYC, Intel Xeon)."]}